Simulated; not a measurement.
{"material": "I4/mcm CuAl₂(101) on Pm-3m Ca₃SnO(100)", "family": "metals on semiconductors and insulators", "design": {"substrate": "Ca3SnO", "film": "CuAl2", "fit": 1}, "method": "One abrupt interface between two stoichiometric slabs in vacuum, at 0 K, with the film strained to the substrate. Indices are on the axes of each space group's standard setting. Each crystal was relaxed beforehand in r²SCAN+rVV10 in VASP. The learned potential PET-MAD ranked its faces and endings, and with D3 chose the arrangement, and but for magnetic metals and some other magnets set the film's thinning and inner displacements and each slab's far face, which DFT holds as they are. r²SCAN+rVV10 in our DFT code (PAW, 480 eV, dipole correction) relaxed up to 6 Å on each side of the interface, and the same atoms of each slab alone, for up to three pairs of endings. The values are those of the pair with the highest work of separation less the cost of its two cuts, which is the potential's less what the bare slabs gain in DFT. Band edges are those of the unstrained bulk crystals in HSE06, plus any spin–orbit shift from r²SCAN in VASP, lined up by the atoms' potentials in each slab's middle, and followed to the interface along any field there.", "check_against_measurements": {"summary": "The barriers were compared with published measurements on 249 pairs, whatever face was measured and with a pair's two barriers related by its measured gap, and were 0.45 eV off for electrons and 0.53 for holes (root mean square), with the largest misses on wide gaps. Their differences between two substrates under one metal beat predicting none, though for electrons only narrowly without the gaps of over 5 eV, but those between two metals on one substrate didn't: they were 0.44 eV off against 0.38, though 70% of those measured at 0.2 eV or more had the right sign. The works were compared with those of 62 pairs, mostly from liquid drops on ceramics or glass and then raised by 28% (the median by which the solid metals' calculated surface energies exceed their liquids' measured surface tensions), and were 0.76 J/m² too high on average, most of all on nitrides, SiC and diamond, and their differences were worse than predicting none (1.04 against 0.54 J/m²). The dipole is unchecked. Where two metals' barriers were calculated to differ by 0.65 eV or more, the measured difference was typically a third of that, so a ranking of metals is the calculation's, and may not hold in real contacts. The 25 electron barriers that were calculated at 0.6 eV or less, with 1.5 eV or more for holes, were 0.5 eV too low on average. About a fifth of the library was added after this comparison: most of its magnets, ordered alloys and semimetals, every crystal of over 24 atoms, and those with Pr, Nd or a noble gas. Eleven electron barriers with those metals, seven of them Cr's, were then 0.77 eV off, or 0.43 without Cr on BN, which was 2.2 eV too low. Three more were stopped unfinished.", "properties": {"electron barrier": {"bar": "missed, with an error in a change of substrate of 0.63 eV, against a bar of 0.40 and 1.31 for predicting no change", "least_change_taken_as_resolved": "0.65 eV"}, "hole barrier": {"bar": "missed, with an error in a change of substrate of 0.80 eV, against a bar of 0.40 and 1.71 for predicting no change", "least_change_taken_as_resolved": "0.8 eV"}}, "failed": {"a barrier's change between two metals on one substrate": "an error of 0.44 eV, against a bar of 0.40 and 0.38 for predicting no change", "work of separation": "an error in a change of 1.04 J/m², against a bar of 0.45 and 0.54 for predicting no change"}}, "known_limit": "Against measurements of liquid metals on crystals with a gap, this method's works of separation did worse than predicting no change. They are those of ideal, clean faces, and can be many times the measured ones, above all on diamond, SiC and nitrides.", "warnings": ["Nothing tests how far the two crystals would react in time, or whether this interface could be grown. Other faces, endings or oxygen contents can give very different values."], "caution": "Some of these results are doubtful; see the notes after them.", "substrate": {"formula": "Ca3SnO", "space_group": "Pm-3m", "lattice_lengths_A": [4.809, 4.809, 4.809], "face": "(100)", "cells_in_the_ending": 2, "outer_planes_before_relaxing": "Ca₂O, Ca₂Sn₂ at 2.4 Å", "on_the_relaxed_bare_face": "each element's outermost atom lies at a depth of 0.0 Å for O, 0.0 Å for Ca and 2.1 Å for Sn", "hse06_gap_eV": 0.24, "r2scan_rvv10_gap_without_spin_orbit_coupling_eV": 0.12, "spin_orbit_coupling_included": true, "bare_ionisation_energy_eV": 1.56, "bare_electron_affinity_eV": 1.32}, "film": {"formula": "CuAl2", "space_group": "I4/mcm", "lattice_lengths_A": [5.99, 5.99, 4.791], "face": "(101)", "cells_in_the_ending": 1, "outer_planes_before_relaxing": "Al, Cu at 0.3 Å, Al at 0.7 Å, Al at 1.9 Å", "on_the_relaxed_bare_face": "each element's outermost atom lies at a depth of 0.0 Å for Al and 0.3 Å for Cu", "note": "The lattice lengths are the unstrained crystal's, and the bare levels the strained film's.", "bare_work_function_eV": 4.66}, "fit": "4 cells of CuAl₂(101) on 4 of Ca₃SnO(100), with [1-1-1] along [001], in 92.5 Å² and 184 atoms; the film is strained by +1.9% and −1.2% in the plane and −0.2% along its normal", "values": {"electron_barrier_eV": 0.66, "hole_barrier_eV": -0.42, "work_of_separation_J_per_m2": 1.3, "shortest_distance_across_A": 1.81, "interface_dipole_eV": 2.67}, "standard_errors": {"electron_barrier_eV": 0.42, "hole_barrier_eV": 0.42, "interface_dipole_eV": 0.42}, "definitions": {"electron_barrier_eV": "The substrate's conduction edge less the Fermi level.", "hole_barrier_eV": "The Fermi level less the substrate's valence edge.", "work_of_separation_J_per_m2": "The energy to part the interface into two relaxed slabs, with the film still strained.", "shortest_distance_across_A": "The shortest distance between an atom of the substrate and one of the film.", "interface_dipole_eV": "How far joining raises the film's levels against the substrate's, from where a common vacuum level puts them.", "standard_errors": "Rough allowances for tied endings, a field in a slab, charge in r²SCAN's bands or a semimetal's gap on the k-mesh. They aren't statistical, and leave out the method's own error."}, "search": ["the learned potential PET-MAD, with D3's dispersion, relaxed 32 placings, and has a work of separation of 1.39 J/m² for this one", "Ca₃SnO(100) is made neutral by a partly filled outer plane, and ends, before relaxing and in 2 cells of its face, in Ca₂O, Ca₂Sn₂ at 2.4 Å", "CuAl₂ ends, before relaxing and in one cell of its face, in Al, Cu at 0.3 Å, Al at 0.7 Å, Al at 1.9 Å"], "other_endings": [], "bonding": "shortest distance across 1.81 Å (Al–O, the film's atom first); contacts within 1.17 times their covalent radii and 0.7 Å of both atoms' shortest: Al–O 2.2 per nm² at 1.81–1.94 Å, Cu–O 1.1 per nm² at 2.14 Å, Cu–Ca 4.3 per nm² at 2.63–3.29 Å, Al–Sn 1.1 per nm² at 2.76 Å, Al–Ca 8.6 per nm² at 3.08–3.41 Å", "structure": {"cell_A": [[0.0, 4.809, 0.0], [-19.235, 0.0, 0.0], [0.0, 0.0, 50.4]], "symbols": "Ca Ca O Ca Sn Ca Sn Ca Ca O Ca Ca O Ca Sn Ca Sn Ca Ca O Ca Ca O Ca Sn Ca Sn Ca Ca O Ca Ca O Ca Sn Ca Sn Ca Ca O Ca Ca O Ca Sn Ca Sn Ca Ca O Ca Ca O Ca Sn Ca Sn Ca Ca O Ca Ca O Ca Sn Ca Sn Ca Ca O Ca Ca O Ca Sn Ca Sn Ca Ca O Ca Ca O Ca Sn Ca Sn Ca Ca O Ca Ca O Ca Sn Ca Sn Ca Ca O Al Cu Al Al Cu Al Al Cu Al Al Cu Al Al Cu Al Al Cu Al Al Cu Al Al Cu Al Al Cu Al Al Cu Al Al Cu Al Al Cu Al Al Cu Al Al Cu Al Al Cu Al Al Cu Al Al Cu Al Al Cu Al Al Cu Al Al Cu Al Al Cu Al Al Cu Al Al Cu Al Al Cu Al Al Cu Al Al Cu Al Al Cu Al Al Cu Al", "substrate_atoms": 100, "positions_from_the_learned_potential_A": [[-0.24, 2.4, 6.7], [-2.87, 4.8, 6.66], [-2.35, 2.41, 6.65], [-2.69, 2.4, 8.93], [-0.01, 0.0, 8.78], [-6.95, 2.4, 8.88], [-4.83, 4.81, 9.11], [-0.01, 2.41, 11.21], [-2.39, 0.0, 11.34], [-2.39, 2.4, 11.37], [-4.81, 2.41, 11.43], [-7.23, 0.0, 11.3], [-7.23, 2.4, 11.29], [-2.4, 2.4, 13.73], [0.0, 0.0, 13.73], [-7.21, 2.4, 13.73], [-4.81, 0.0, 13.73], [0.0, 2.4, 16.13], [-2.4, 0.0, 16.13], [-2.4, 2.4, 16.13], [-4.81, 2.4, 16.13], [-7.21, 0.0, 16.13], [-7.21, 2.4, 16.13], [-2.4, 2.4, 18.53], [0.0, 0.0, 18.53], [-7.21, 2.4, 18.53], [-4.81, 0.0, 18.53], [0.0, 2.4, 20.94], [-2.4, 0.0, 20.94], [-2.4, 2.4, 20.94], [-4.81, 2.4, 20.94], [-7.21, 0.0, 20.94], [-7.21, 2.4, 20.94], [-2.4, 2.4, 23.34], [0.0, 0.0, 23.34], [-7.21, 2.4, 23.34], [-4.81, 0.0, 23.34], [-19.22, 2.41, 25.54], [-2.47, 0.01, 25.75], [-2.41, 2.42, 25.74], [-4.83, 2.44, 25.86], [-7.24, 0.0, 25.78], [-7.27, 2.41, 25.81], [-1.91, 2.39, 28.14], [-19.21, 0.0, 27.71], [-7.38, 2.44, 28.33], [-4.92, 0.09, 28.06], [-4.46, 2.56, 29.97], [-6.75, 0.16, 31.11], [-6.39, 2.5, 31.02], [-9.86, 2.4, 6.7], [-12.49, 4.8, 6.66], [-11.96, 2.41, 6.65], [-12.3, 2.4, 8.93], [-9.63, 0.0, 8.78], [-16.57, 2.4, 8.88], [-14.44, 4.81, 9.11], [-9.62, 2.41, 11.21], [-12.01, 0.0, 11.34], [-12.01, 2.4, 11.37], [-14.43, 2.41, 11.43], [-16.85, 0.0, 11.3], [-16.85, 2.4, 11.29], [-12.02, 2.4, 13.73], [-9.62, 0.0, 13.73], [-16.83, 2.4, 13.73], [-14.43, 0.0, 13.73], [-9.62, 2.4, 16.13], [-12.02, 0.0, 16.13], [-12.02, 2.4, 16.13], [-14.43, 2.4, 16.13], [-16.83, 0.0, 16.13], [-16.83, 2.4, 16.13], [-12.02, 2.4, 18.53], [-9.62, 0.0, 18.53], [-16.83, 2.4, 18.53], [-14.43, 0.0, 18.53], [-9.62, 2.4, 20.94], [-12.02, 0.0, 20.94], [-12.02, 2.4, 20.94], [-14.43, 2.4, 20.94], [-16.83, 0.0, 20.94], [-16.83, 2.4, 20.94], [-12.02, 2.4, 23.34], [-9.62, 0.0, 23.34], [-16.83, 2.4, 23.34], [-14.43, 0.0, 23.34], [-9.69, 2.39, 25.8], [-12.06, 4.78, 25.94], [-12.01, 2.38, 25.7], [-14.35, 2.4, 25.91], [-16.74, 0.01, 25.66], [-16.79, 2.41, 25.66], [-11.77, 2.16, 28.98], [-9.56, 4.75, 28.18], [-17.05, 2.43, 28.0], [-14.51, 0.03, 28.24], [-14.84, 2.51, 30.51], [-17.43, 0.06, 30.12], [-17.09, 2.43, 30.4], [-14.11, 1.77, 43.75], [-16.54, 1.38, 43.55], [-15.92, 3.79, 43.13], [-13.4, 3.77, 42.0], [-17.57, 0.15, 41.63], [-15.33, 1.33, 41.3], [-15.98, 3.68, 40.11], [-13.73, 0.14, 39.77], [-17.87, 1.34, 39.42], [-15.41, 1.36, 38.29], [-14.7, 3.77, 37.92], [-17.26, 3.81, 37.6], [-17.93, 1.34, 36.39], [-15.61, 2.55, 36.1], [-14.87, 0.18, 35.69], [-17.26, 3.82, 34.81], [-16.63, 1.44, 34.24], [-14.34, 2.64, 33.89], [-15.03, 0.15, 32.81], [-17.8, 0.06, 32.74], [-17.6, 2.53, 32.13], [-9.3, 2.97, 43.75], [-11.73, 2.58, 43.55], [-11.11, 0.19, 43.13], [-8.59, 0.17, 42.0], [-12.76, 1.36, 41.63], [-10.52, 2.54, 41.3], [-11.17, 0.08, 40.11], [-8.92, 1.34, 39.77], [-13.06, 2.54, 39.42], [-10.61, 2.57, 38.29], [-9.89, 0.16, 37.92], [-12.45, 0.21, 37.6], [-13.04, 2.55, 36.37], [-10.84, 3.81, 36.05], [-10.1, 1.42, 35.69], [-12.42, 0.25, 34.5], [-11.74, 2.63, 34.16], [-9.59, 4.02, 33.75], [-10.36, 1.55, 32.3], [-12.86, 1.43, 32.29], [-12.24, 3.86, 31.96], [-4.5, 4.17, 43.75], [-6.92, 3.78, 43.55], [-6.3, 1.39, 43.13], [-3.78, 1.37, 42.0], [-7.95, 2.56, 41.63], [-5.71, 3.74, 41.3], [-6.36, 1.28, 40.11], [-4.12, 2.54, 39.77], [-8.25, 3.74, 39.42], [-5.8, 3.77, 38.29], [-5.08, 1.37, 37.92], [-7.65, 1.41, 37.6], [-8.31, 3.72, 36.35], [-6.12, 0.18, 36.05], [-5.47, 2.58, 35.73], [-7.72, 1.39, 34.36], [-7.09, 3.8, 34.15], [-4.86, 0.24, 33.84], [-5.52, 2.56, 32.74], [-8.2, 2.68, 32.19], [-9.82, 4.05, 30.83], [-18.92, 0.57, 43.75], [-2.11, 0.18, 43.55], [-1.49, 2.59, 43.13], [-18.21, 2.57, 42.0], [-3.15, 3.76, 41.63], [-0.9, 0.13, 41.3], [-1.56, 2.48, 40.11], [-18.54, 3.74, 39.77], [-3.44, 0.14, 39.42], [-0.99, 0.16, 38.29], [-0.27, 2.57, 37.92], [-2.84, 2.61, 37.6], [-3.57, 0.11, 36.4], [-1.29, 1.34, 36.11], [-0.6, 3.76, 35.69], [-2.97, 2.59, 34.67], [-2.31, 0.16, 34.26], [-0.17, 1.48, 33.91], [-0.81, 3.8, 32.6], [-3.28, 3.75, 32.35], [-2.66, 1.38, 32.17]], "relaxed_positions_A": [[-0.24, 2.4, 6.7], [-2.87, 4.8, 6.66], [-2.35, 2.41, 6.65], [-2.69, 2.4, 8.93], [-0.01, 0.0, 8.78], [-6.95, 2.4, 8.88], [-4.83, 4.81, 9.11], [-0.01, 2.41, 11.21], [-2.39, 0.0, 11.34], [-2.39, 2.4, 11.37], [-4.81, 2.41, 11.43], [-7.23, 0.0, 11.3], [-7.23, 2.4, 11.29], [-2.4, 2.4, 13.73], [0.0, 0.0, 13.73], [-7.21, 2.4, 13.73], [-4.81, 0.0, 13.73], [0.0, 2.4, 16.13], [-2.4, 0.0, 16.13], [-2.4, 2.4, 16.13], [-4.81, 2.4, 16.13], [-7.21, 0.0, 16.13], [-7.21, 2.4, 16.13], [-2.4, 2.4, 18.53], [0.0, 0.0, 18.53], [-7.21, 2.4, 18.53], [-4.81, 0.0, 18.53], [0.0, 2.4, 20.94], [-2.4, 0.0, 20.94], [-2.4, 2.4, 20.94], [-4.81, 2.4, 20.94], [-7.21, 0.0, 20.94], [-7.21, 2.4, 20.94], [-2.4, 2.4, 23.34], [0.0, 0.0, 23.34], [-7.21, 2.4, 23.34], [-4.81, 0.0, 23.34], [-19.23, 2.41, 25.53], [-2.47, 0.01, 25.73], [-2.4, 2.41, 25.72], [-4.82, 2.44, 25.84], [-7.22, 0.02, 25.77], [-7.27, 2.42, 25.8], [-1.92, 2.37, 28.12], [-19.23, -0.01, 27.67], [-7.35, 2.46, 28.32], [-4.87, 0.12, 28.05], [-4.46, 2.6, 29.96], [-6.74, 0.19, 31.09], [-6.4, 2.54, 31.01], [-9.86, 2.4, 6.7], [-12.49, 4.8, 6.66], [-11.96, 2.41, 6.65], [-12.3, 2.4, 8.93], [-9.63, 0.0, 8.78], [-16.57, 2.4, 8.88], [-14.44, 4.81, 9.11], [-9.62, 2.41, 11.21], [-12.01, 0.0, 11.34], [-12.01, 2.4, 11.37], [-14.43, 2.41, 11.43], [-16.85, 0.0, 11.3], [-16.85, 2.4, 11.29], [-12.02, 2.4, 13.73], [-9.62, 0.0, 13.73], [-16.83, 2.4, 13.73], [-14.43, 0.0, 13.73], [-9.62, 2.4, 16.13], [-12.02, 0.0, 16.13], [-12.02, 2.4, 16.13], [-14.43, 2.4, 16.13], [-16.83, 0.0, 16.13], [-16.83, 2.4, 16.13], [-12.02, 2.4, 18.53], [-9.62, 0.0, 18.53], [-16.83, 2.4, 18.53], [-14.43, 0.0, 18.53], [-9.62, 2.4, 20.94], [-12.02, 0.0, 20.94], [-12.02, 2.4, 20.94], [-14.43, 2.4, 20.94], [-16.83, 0.0, 20.94], [-16.83, 2.4, 20.94], [-12.02, 2.4, 23.34], [-9.62, 0.0, 23.34], [-16.83, 2.4, 23.34], [-14.43, 0.0, 23.34], [-9.66, 2.41, 25.78], [-12.06, 4.8, 25.9], [-12.01, 2.39, 25.75], [-14.36, 2.4, 25.87], [-16.76, 0.0, 25.65], [-16.79, 2.41, 25.66], [-11.84, 2.32, 28.75], [-9.58, 4.79, 28.2], [-17.05, 2.42, 27.99], [-14.5, 0.02, 28.25], [-14.85, 2.48, 30.5], [-17.48, 0.05, 30.1], [-17.12, 2.43, 30.37], [-14.17, 1.74, 43.73], [-16.59, 1.35, 43.53], [-15.97, 3.77, 43.11], [-13.45, 3.75, 41.98], [-17.63, 0.13, 41.61], [-15.38, 1.31, 41.28], [-16.04, 3.66, 40.09], [-13.79, 0.11, 39.75], [-17.92, 1.32, 39.4], [-15.47, 1.34, 38.26], [-14.75, 3.75, 37.9], [-17.32, 3.79, 37.58], [-17.96, 1.32, 36.39], [-15.64, 2.53, 36.08], [-14.93, 0.16, 35.67], [-17.31, 3.78, 34.78], [-16.65, 1.43, 34.21], [-14.35, 2.61, 33.86], [-15.04, 0.12, 32.8], [-17.8, 0.05, 32.71], [-17.63, 2.51, 32.11], [-9.36, 2.95, 43.73], [-11.78, 2.56, 43.53], [-11.16, 0.16, 43.11], [-8.65, 0.14, 41.98], [-12.82, 1.33, 41.61], [-10.57, 2.51, 41.28], [-11.23, 0.05, 40.09], [-8.98, 1.32, 39.75], [-13.11, 2.52, 39.4], [-10.66, 2.54, 38.26], [-9.94, 0.14, 37.9], [-12.51, 0.18, 37.58], [-13.08, 2.52, 36.35], [-10.84, 3.78, 36.04], [-10.11, 1.38, 35.64], [-12.48, 0.21, 34.51], [-11.77, 2.62, 34.17], [-9.57, 3.98, 33.79], [-10.3, 1.53, 32.46], [-12.84, 1.37, 32.3], [-12.26, 3.8, 31.98], [-4.55, 4.15, 43.73], [-6.98, 3.76, 43.53], [-6.35, 1.36, 43.11], [-3.84, 1.35, 41.98], [-8.01, 2.53, 41.61], [-5.77, 3.71, 41.28], [-6.42, 1.26, 40.09], [-4.17, 2.52, 39.75], [-8.3, 3.72, 39.4], [-5.85, 3.74, 38.26], [-5.13, 1.34, 37.9], [-7.7, 1.39, 37.58], [-8.3, 3.71, 36.35], [-6.12, 0.17, 36.04], [-5.45, 2.58, 35.7], [-7.68, 1.39, 34.33], [-7.08, 3.81, 34.14], [-4.86, 0.25, 33.8], [-5.51, 2.58, 32.72], [-8.19, 2.72, 32.17], [-9.84, 4.11, 30.86], [-18.98, 0.54, 43.73], [-2.17, 0.15, 43.53], [-1.55, 2.57, 43.11], [-18.26, 2.55, 41.98], [-3.2, 3.74, 41.61], [-0.96, 0.11, 41.28], [-1.61, 2.46, 40.09], [-18.6, 3.72, 39.75], [-3.49, 0.11, 39.4], [-1.04, 0.14, 38.26], [-0.32, 2.54, 37.9], [-2.89, 2.59, 37.58], [-3.58, 0.1, 36.38], [-1.32, 1.33, 36.1], [-0.63, 3.75, 35.68], [-3.0, 2.58, 34.59], [-2.32, 0.16, 34.24], [-0.15, 1.46, 33.93], [-0.79, 3.77, 32.67], [-3.27, 3.75, 32.32], [-2.62, 1.36, 32.1]], "largest_force_eV_per_A": 0.035}, "notes_on_the_results": {"warnings": ["Ca₃SnO's bare levels, and so the dipole, are those of its partly filled plane, and may be far from a real surface's. So may the line-up, where the crystals hardly bond.", "r²SCAN all but closes Ca₃SnO's gap, so its edges are less sure.", "The Fermi level has reached r²SCAN's own valence band, whose carriers hold it back, so the barriers are less sure. The edges are read just behind the relaxed atoms.", "A negative barrier's size isn't reliable, since the edges were corrected after the charge had settled, and the k-mesh misses the band's extremum. It means that there is little or no barrier, and that the other is about the gap.", "The joined cell has rearranged, moving an atom of Al in CuAl₂ by 3.0 Å, and another search could end elsewhere."]}, "run_times": ["structure search with the learned potential PET-MAD and D3 (184 atoms): 409 s on 16 vCPUs (AMD EPYC).", "r²SCAN+rVV10 potentials and edges of a bulk crystal in our DFT code (5 atoms): 4 s on 16 vCPUs (AMD EPYC).", "HSE06 band edges of a bulk crystal in our DFT code (5 atoms): 8 s on 16 vCPUs (AMD EPYC).", "r²SCAN+rVV10 relaxation of a slab in our DFT code, 3 runs (84 to 184 atoms): 178 to 1,729 s each on 16 vCPUs (AMD EPYC, Intel Xeon).", "r²SCAN+rVV10 single point of a slab in our DFT code (184 atoms): 371 s on 60 vCPUs (Intel Xeon).", "r²SCAN+rVV10 single point of a slab in our DFT code, 2 runs (84 to 100 atoms): 93 to 145 s each on 16 vCPUs (AMD EPYC, Intel Xeon)."]}